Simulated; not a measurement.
{"formula": "TlS2AtO8", "space_group": "C2/m", "property": "orbital make-up of the electronic states", "method": {"name": "r²SCAN, with Löwdin's projections of the states", "program": "our DFT code", "known_error": "In our tests on 61 crystals, our DFT code and VASP agreed within 0.05 eV on a centre and 1 point on a share nine times in ten, but another choice of orbitals often changes a share by 10 to 60% of itself, and typically moves a centre by 0.1 eV, or by 0.3 for an early metal's d and 0.7 for a metal's p."}, "notes": ["Our DFT code projects the states on free atoms' orbitals, made orthogonal by Löwdin's method, and our own script averages over energy, so counts and shares are approximate.", "A shell's centre is the mean energy of the middle 80% of its filled states, over all its element's atoms, and its marks are the means around their 10% and 90% points. Its count includes its share of the bonds, so a formally empty shell has one too.", "What a shell has below the lowest energy that is counted, as in the 2s bands of N, O and F, is left out, so its count can be short.", "Energies are from the valence-band top, and states are counted down to −12 eV, or −17 for Tl 6s. A shell may have gaps between its marks, so its centre is a mean and needn't be a level. Weight in a distant band can pull a mark far out, and the centre too.", "The shares of the highest filled and the lowest empty state are means over any states that are degenerate with them. Those within 0.3 eV can differ, since a flatter band nearby can outweigh that state.", "The rest of the states lies in shells that aren't named, such as most elements' outer s, or in no orbital, as between the atoms.", "These states are calculated without spin–orbit coupling, which would split At 6p and Tl 6p.", "The remaining notes are on the crystal's structure and ground state.", "Nearly all the compounds of At from which the hull is built are copies of like elements' compounds, so a missing competing phase is likelier than usual.", "Spin–orbit coupling, left out unless a result names it, is strong in At. In our r²SCAN tests it raised four astatides' formation energies by 0.2 eV per At atom, lowered KAtF₄'s by as much, and narrowed the astatides' gaps by up to 0.9 eV.", "The gap in r²SCAN is typically 20 to 30% too narrow, by our tests."], "values": {"filled_shells": {"Tl 6s": {"electrons_per_atom": 2.0, "centre_eV": -1.8, "lower_mark_eV": -4.2, "upper_mark_eV": -0.5}, "Tl 6p": {"electrons_per_atom": 0.4, "centre_eV": -3.76, "lower_mark_eV": -7.7, "upper_mark_eV": -1.8}, "S 3p": {"electrons_per_atom": 1.2, "centre_eV": -6.28, "lower_mark_eV": -7.9, "upper_mark_eV": -3.7}, "At 6p": {"electrons_per_atom": 3.2, "centre_eV": -2.74, "lower_mark_eV": -8.6, "upper_mark_eV": -0.1}, "O 2p": {"electrons_per_atom": 4.8, "centre_eV": -3.16, "lower_mark_eV": -7.1, "upper_mark_eV": -0.8}}, "shares_within_0.3_eV_of_the_valence_band_top_percent": {"At 6p": 56, "O 2p": 41, "Tl 6s": 1, "the rest": 2}, "shares_within_0.3_eV_of_the_conduction_band_bottom_percent": {"At 6p": 60, "O 2p": 24, "S 3p": 2, "Tl 6p": 2, "the rest": 12}, "shares_of_the_highest_filled_state_percent": {"At 6p": 48, "O 2p": 45, "Tl 6s": 4, "the rest": 2}, "shares_of_the_lowest_empty_state_percent": {"At 6p": 59, "O 2p": 26, "Tl 6p": 4, "S 3p": 2, "the rest": 10}}, "structure": {"cell": {"a": 10.304, "b": 5.31, "c": 8.848, "beta": 118.84}, "sites": [["Tl", "2a", 0, 0, 0], ["S", "4i", 0.408, 0, 0.2363], ["At", "2c", 0, 0, 0.5], ["O", "4i", 0.2937, 0, 0.2862], ["O", "4i", 0.3624, 0, 0.0543], ["O", "8j", 0.012, 0.2737, 0.3182]], "relaxed_in": "r²SCAN", "starting_structure": "a guess, made by putting other elements into another crystal's structure, with its cell estimated from like compounds, by learned potentials and a fit to DFT's volumes"}, "ground_state": {"method": "r²SCAN", "program": "our DFT code", "energy_above_hull_meV_per_atom": 0, "magnetic_order": "none"}, "run_times": {"this_property": ["Our DFT code, r²SCAN single point with density of states (12 atoms, 6×6×6 k-mesh, 12×12×12 k-mesh for the density of states): 59 s on 16 vCPUs (Intel Xeon)."]}}